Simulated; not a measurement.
{"reaction": "MoOF4 + cyclo[NHSiH2NHSiH2] → MoO(NHSiH2NHSiH2F)F3", "site": "cyclo[NHSiH2NHSiH2] stands for a silazane ring of two Si. The surface is silicon nitride.", "what": "Exchange, which opens the ring. It breaks Mo–F and Si–N, and makes Mo–N and Si–F.", "about": "In area-selective deposition, unwanted growth often starts at a few sites or flaws of the surface that should stay bare. This is one first reaction at such a site, of a precursor, a fragment of one, an inhibitor, a co-reactant or a by-product. The second reactant is a small molecule that stands for one site of a surface, and its other groups only cap the bonds that would go on into the solid. It's free in the gas, so it lacks the solid's stiffness, crowding and neighbouring sites, and a cap that bends round and binds can set a value or a trend. Each molecule is taken as a monomer, though some dimerise, as many of Al's do. The entropies and rates are those of two free molecules, so they don't give a chance of sticking to a surface. The reaction was listed by rule, so the same pair may react faster in another way, and its molecules may never have been made. A complex may be held by a cap, and needn't be the lowest. Formulas show which atoms were joined at the start, and no multiple bonds.", "method": {"program": "PySCF 2.15.1, in Gaussian basis sets with density fitting. Elements beyond Kr have scalar-relativistic core potentials, and lighter ones no relativity.", "search": "The learned potential OrbMol-v2 searched each molecule's shapes, conformers and spins. It sought the path from random guesses with the bonds half made, and by drawing the free molecules together, and followed each saddle down on both sides. Isomers of one complex are taken to interconvert freely.", "structures": "The lowest few forms of each molecule and the lowest path's saddles were relaxed in ωB97X-D3(BJ), in def2-TZVP with def2-SVP on C and H. So were that path's intermediates, and the reactants' complex and the deepest one where the potential binds them by over 34 kJ/mol, in one whole spin. That functional also gave the harmonic vibrations (by finite differences), the dipoles, the Mayer bond orders and the Hirshfeld charges, whose free atoms are spherical, spin-restricted Hartree–Fock ones.", "energies": "Single points on those structures in def2-TZVPD, with no counterpoise correction. ωB97M-V is the main method, and each molecule has the spin that is lowest in it. Open shells are unrestricted, and so is a singlet saddle, pair's complex or molecule with a partly filled d shell, where ωB97X-D3(BJ) finds that lower. Those states were tested for stability only in that functional, from which the others start. The d⁰ molecules of Cr, Ru and Os were tested too, unless a doubt says otherwise, but are taken as open shells only where all four functionals prefer that by 8 kJ/mol or more, since exact exchange favours it. Other singlet molecules are restricted and untested. r²SCAN has no exact exchange, and usually puts barriers too low. Spin–orbit coupling is left out, but for the levels of free O, OH and halogen atoms, which are from separate first-order PBE0 runs in our DFT code.", "CCSD(T)": "On restricted Hartree–Fock orbitals with a frozen core, in def2-TZVPP, plus MP2's change on going to def2-QZVPP. It isn't extrapolated to a complete basis. Transition metals' outer s and p shells, and the d shells of Ga to Br and In to I, are correlated in these valence bases with no counterpoise correction, which overbinds their saddles and complexes (by up to 26 kJ/mol, or 39%, in a few tests in MP2).", "thermal_terms": "Ideal gases at 1 bar, of rigid rotors with unscaled harmonic vibrations, each in one conformer. The entropy of modes under about 100 cm⁻¹ is damped by Grimme's formula. All the methods share these terms.", "rates": "Transition-state theory from the free reactants over each saddle, with Eckart's tunnelling. That is in series with their meeting, as hard spheres 5 Å across, and with the products' parting, by detailed balance with such a meeting (or for a single product, with its falling apart at kT/h). They're forward rates, in the limit of high pressure, with any complex in a steady state. An error of 10 kJ/mol changes one eightfold at 300 °C. The shared entropies' error can be tenfold too, and isn't in the spread."}, "known_errors": ["Against measurements on small molecules, ωB97M-V missed three of our five marks. Its reaction enthalpies are off by 7 kJ/mol on average (8%) in 27 cases with no transition metal, which passed, and by 20 (24%) in 14 with one, which missed. Its 16 rates of abstraction are off threefold on average, which passed. Its 12 other rates are off twentyfold, and their changes between like cases by 106%, which missed. The worst are its only two of transition metals: Ti(NMe2)4 with NH3 is ten million times too slow, for no known reason, and Fe(CO)4 with H2, which changes spin, 20,000 times too fast. Its 20 activation energies are off by 7 kJ/mol (42%), which missed. In that order CCSD(T), which lacks that Ti case, is off by 6%, 16%, elevenfold, eightfold and 21%. Four more cases have no calculated rate. Nearly all the rates are of silanes and germanes, and none is of Mo, W, Ru, Rh or Ir, nor of an exchange between centres, a silylation, an addition to an oxo or a transfer of O.", "In 47 random cases with a rate, most of them small, a separate search from other random starts gave one over ten times higher in 1 (2%), by 300,000 times, and over ten times lower in 2.", "DFT refines only the potential's lowest saddle for a stage, unless that fails. ", "No site's model was checked against a measurement on a surface. So a small difference between two sites may be chance."], "molecules": {"MoOF4": {"spin": "singlet", "reacting_bonds": ["Mo–F 1.84 Å, order 0.90"], "charges_e": ["Mo +1.13"], "dipole_D": 0.24, "symmetry_number": 4}, "cyclo[NHSiH2NHSiH2]": {"spin": "singlet", "reacting_bonds": ["Si–N 1.73 Å, order 1.05"], "charges_e": ["Si +0.42"], "dipole_D": 0.0, "symmetry_number": 4}, "MoO(NHSiH2NHSiH2F)F3": {"spin": "singlet", "reacting_bonds": ["Mo–N 1.92 Å, order 1.13", "Si–F 1.61 Å, order 1.08"], "charges_e": ["Mo +1.00", "Si +0.45"], "dipole_D": 4.14, "symmetry_number": 1}}, "the_parted_bond_in_the_product": "Mo–F 4.99 Å, order 0.00", "reaction_enthalpy_at_298_K_kJ_mol": {"ωB97M-V": -165.6, "PW6B95-D3(BJ)": -167.8, "PBE0-D3(BJ)": -163.5, "r²SCAN-D4": -160.2, "CCSD(T)": -183.3, "range": "23.1 kJ/mol, 14% of their mean size", "signs": "agree"}, "of_which_zero_point_kJ_mol": 8.3, "reaction_entropy_at_298_K_J_mol_K": -158.9, "ωB97M-V_reaction_free_energy_at_1_bar_kJ_mol": {"100 °C": -105.7, "200 °C": -89.0, "300 °C": -72.4, "400 °C": -55.9}, "paths": [{"whole_spin": "singlet", "tries": 128, "path": "The lowest found. A lower one may exist.", "stages": [{"imaginary_mode_cm-1": "78i", "enthalpy_over_the_free_reactants_at_298_K_kJ_mol": {"ωB97M-V": -42.0, "PW6B95-D3(BJ)": -42.0, "PBE0-D3(BJ)": -37.4, "r²SCAN-D4": -36.4, "CCSD(T)": -50.3, "range": "13.9 kJ/mol, 33% of their mean size", "signs": "agree"}, "of_which_zero_point_kJ_mol": 8.5, "entropy_at_298_K_J_mol_K": -178.8, "parting": ["Mo–F 2.02 Å, order 0.59", "Si–N 1.84 Å, order 0.81"], "forming": ["Mo–N 2.17 Å, order 0.59", "Si–F 2.32 Å, order 0.20"], "charge_on_the_first_reactants_atoms_e": -0.14, "structure_Å": "Mo 0.00 0.00 0.00; F 1.65 0.72 0.42; F -0.76 1.59 -0.49; F -1.57 -0.97 0.11; F -0.40 0.36 1.94; O 0.49 -0.68 -1.42; N 2.73 -1.97 2.57; H 3.60 -1.92 3.07; Si 2.40 -2.47 0.97; H 3.21 -1.88 -0.12; H 2.20 -3.92 0.73; N 0.81 -1.66 1.14; H 0.02 -2.30 1.22; Si 1.28 -1.00 2.79; H 1.71 0.37 3.08; H 0.33 -1.54 3.78"}], "lowest_complexes_found": [{"what": "the reactants' complex", "enthalpy_over_the_free_reactants_at_298_K_kJ_mol": {"ωB97M-V": -79.4, "PW6B95-D3(BJ)": -77.7, "PBE0-D3(BJ)": -74.7, "r²SCAN-D4": -75.3, "range": "4.7 kJ/mol, 6% of their mean size", "signs": "agree"}, "entropy_at_298_K_J_mol_K": -168.9, "parting": ["Mo–F 1.86 Å, order 0.89", "Si–N 1.79 Å, order 0.90"], "forming": ["Mo–N 2.39 Å, order 0.38", "Si–F 3.12 Å, order 0.00"], "charge_on_the_first_reactants_atoms_e": -0.13}]}], "rates": {"°C": [100, 200, 300, 400], "log10_rate_constant_cm3_per_molecule_and_s": {"ωB97M-V": [-10.1, -11.0, -11.7, -12.1], "PW6B95-D3(BJ)": [-10.1, -11.0, -11.7, -12.1], "PBE0-D3(BJ)": [-10.6, -11.5, -12.1, -12.5], "r²SCAN-D4": [-10.7, -11.6, -12.2, -12.6], "CCSD(T)": [-9.6, -10.2, -10.9, -11.5], "range": [1.1, 1.4, 1.3, 1.1]}, "ωB97M-V_log10_chance_per_collision": [-0.5, -1.5, -2.2, -2.7], "ωB97M-V_limited_at_300_°C_by": "a saddle", "ωB97M-V_tunnelling_factor_at_the_highest_saddle": [1.0, 1.0, 1.0, 1.0]}, "doubts": ["Some of these results are doubtful; see the notes after them."], "notes_on_the_results": {"doubts": ["In the product the new group has bent back and binds the metal again (Mo–N 2.54 Å, order 0.29), which lowers its enthalpy and entropy. A surface may not allow that, unless it's by a neighbouring group of the site itself.", "cyclo[NHSiH2NHSiH2] has an imaginary mode, of 164i cm⁻¹, which is counted as real. A lower structure may lie near.", "Its highest saddle lies below the free reactants in electronic energy, where transition-state theory overstates the rate. No barrier was sought on the way into the complex before it."]}, "run_times": ["search over shapes, conformers and spins, with the learned potential OrbMol-v2, 3 runs (6 to 16 atoms): 22 to 101 s each on 4 vCPUs (AMD EPYC).", "ωB97X-D3(BJ) relaxations and vibrations, and single points in four functionals, in PySCF, 2 runs (6 to 10 atoms): 175 to 187 s each on 8 vCPUs (AMD EPYC).", "ωB97X-D3(BJ) relaxations and vibrations, and single points in four functionals, in PySCF (16 atoms): 1,169 s on 16 vCPUs (AMD EPYC).", "search for a reaction's path, with the learned potential OrbMol-v2, 2 runs (16 atoms): 416 to 438 s each on 16 vCPUs (AMD EPYC).", "ωB97X-D3(BJ) saddle search and vibrations, and single points in four functionals, in PySCF (16 atoms): 1,290 s on 16 vCPUs (Intel Xeon).", "ωB97X-D3(BJ) relaxation of a complex, its vibrations, and single points in four functionals, in PySCF (16 atoms): 1,522 s on 16 vCPUs (AMD EPYC).", "CCSD(T) in a triple-zeta basis, and MP2 in that and a quadruple-zeta one, in PySCF, 2 runs (16 atoms): 7,816 to 9,382 s each on 32 vCPUs (AMD EPYC).", "CCSD(T) in a triple-zeta basis, and MP2 in that and a quadruple-zeta one, in PySCF, 2 runs (6 to 10 atoms): 264 to 485 s each on 8 vCPUs (AMD EPYC)."]}